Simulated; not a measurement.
{"formula": "RaSeF", "space_group": "C2/m", "property": "band gap", "method": {"name": "HSE06, without phonons or spin–orbit coupling, but for the values that name the coupling", "program": "dft", "known_error": "In our tests on 150 semiconductors to which it gave 1 to 4 eV, HSE06 missed the measured gap by 0.3 eV on average, and was up to about 1 eV too narrow in ionic ones."}, "notes": ["HSE06's band edges were sought on its k-mesh, at points where the ground state's bands lie at or near their edges, and where its own levels pointed to a narrower gap. So a place that symmetry doesn't fix is usually taken from those bands, and is only rough.", "The change that spin–orbit coupling makes to the gap is from HSE06 made self-consistent with it.", "Coordinates of k are in the reciprocal axes of the conventional cell.", "The remaining notes are on the crystal's structure and ground state.", "Nearly all the compounds of Ra from which the hull is built are copies of like elements' compounds, so a missing competing phase is likelier than usual."], "values": {"band_gap_eV": 2.76, "gap_type": "indirect", "valence_top_at": "zone-boundary point k = (1, 0, −0.5)", "conduction_bottom_at": "near k = (0.2, 0, 0.2)", "least_direct_gap_eV": 2.9, "least_direct_gap_at": "near k = (0.65, 0, −0.38)", "band_gap_with_spin_orbit_eV": 2.71, "least_direct_gap_with_spin_orbit_eV": 2.87}, "structure": {"cell": {"a": 6.465, "b": 6.562, "c": 7.582, "beta": 104.31}, "sites": [["Ra", "4i", 0.2047, 0, 0.7986], ["Se", "4i", 0.3501, 0, 0.3721], ["F", "4g", 0, 0.2385, 0]], "relaxed_in": "r²SCAN+rVV10", "starting_structure": "a guess, made by putting other elements into another crystal's structure, with its cell estimated from like compounds, by learned potentials and a fit to DFT's volumes"}, "ground_state": {"method": "r²SCAN+rVV10", "program": "dft", "energy_above_hull_meV_per_atom": 0, "band_gap_eV": 2.03, "band_gap_with_spin_orbit_eV": 2.0, "magnetic_order": "none"}, "run_times": {"this_property": ["HSE06 single point with band energies, 2 runs (6 atoms): 21 s (30 k-points, bands at 3 k-points) and 22 s (60 k-points, bands at 8 k-points) on 16 vCPUs (Intel Xeon).", "HSE06+SOC single point with band energies (6 atoms, 30 k-points, bands at 3 k-points): 6.4 min on 32 vCPUs (Intel Xeon).", "Together these used 3.6 vCPU-hours."]}}